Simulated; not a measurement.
{"material": "Pnma NiGe(001) on F-43m CdTe(100)", "family": "metals on semiconductors and insulators", "design": {"substrate": "CdTe", "film": "NiGe", "fit": 1}, "method": "One abrupt interface between two stoichiometric slabs in vacuum, at 0 K, with the film strained to the substrate. Indices are on the axes of each space group's standard setting. Each crystal was relaxed beforehand in r²SCAN+rVV10 in VASP. The learned potential PET-MAD ranked its faces and endings, and with D3 chose the arrangement, and but for magnetic metals and some other magnets set the film's thinning and inner displacements and each slab's far face, which DFT holds as they are. r²SCAN+rVV10 in our DFT code (PAW, 480 eV, dipole correction) relaxed up to 6 Å on each side of the interface, and the same atoms of each slab alone, for up to three pairs of endings. The values are those of the pair with the highest work of separation less the cost of its two cuts, which is the potential's less what the bare slabs gain in DFT. Band edges are those of the unstrained bulk crystals in HSE06, plus any spin–orbit shift from r²SCAN in VASP, lined up by the atoms' potentials in each slab's middle, and followed to the interface along any field there.", "check_against_measurements": {"summary": "The barriers were compared with published measurements on 249 pairs, whatever face was measured and with a pair's two barriers related by its measured gap, and were 0.45 eV off for electrons and 0.53 for holes (root mean square), with the largest misses on wide gaps. Their differences between two substrates under one metal beat predicting none, though for electrons only narrowly without the gaps of over 5 eV, but those between two metals on one substrate didn't: they were 0.44 eV off against 0.38, though 70% of those measured at 0.2 eV or more had the right sign. The works were compared with those of 62 pairs, mostly from liquid drops on ceramics or glass and then raised by 28% (the median by which the solid metals' calculated surface energies exceed their liquids' measured surface tensions), and were 0.76 J/m² too high on average, most of all on nitrides, SiC and diamond, and their differences were worse than predicting none (1.04 against 0.54 J/m²). The dipole is unchecked. Where two metals' barriers were calculated to differ by 0.65 eV or more, the measured difference was typically a third of that, so a ranking of metals is the calculation's, and may not hold in real contacts. The 25 electron barriers that were calculated at 0.6 eV or less, with 1.5 eV or more for holes, were 0.5 eV too low on average. About a fifth of the library was added after this comparison: most of its magnets, ordered alloys and semimetals, every crystal of over 24 atoms, and those with Pr, Nd or a noble gas. Eleven electron barriers with those metals, seven of them Cr's, were then 0.77 eV off, or 0.43 without Cr on BN, which was 2.2 eV too low. Three more were stopped unfinished.", "properties": {"electron barrier": {"bar": "missed, with an error in a change of substrate of 0.63 eV, against a bar of 0.40 and 1.31 for predicting no change", "least_change_taken_as_resolved": "0.65 eV"}, "hole barrier": {"bar": "missed, with an error in a change of substrate of 0.80 eV, against a bar of 0.40 and 1.71 for predicting no change", "least_change_taken_as_resolved": "0.8 eV"}}, "failed": {"a barrier's change between two metals on one substrate": "an error of 0.44 eV, against a bar of 0.40 and 0.38 for predicting no change", "work of separation": "an error in a change of 1.04 J/m², against a bar of 0.45 and 0.54 for predicting no change"}}, "known_limit": "Against measurements of liquid metals on crystals with a gap, this method's works of separation did worse than predicting no change. They are those of ideal, clean faces, and can be many times the measured ones, above all on diamond, SiC and nitrides. Our DFT code often warns that a k-mesh, which is shifted off Γ, lacks the crystal's symmetry. For 107 bulk crystals with that warning, the HSE06 gaps were within 0.1 eV of VASP's. Its effect on the slabs is untested.", "warnings": ["Nothing tests how far the two crystals would react in time, or whether this interface could be grown. Other faces, endings or oxygen contents can give very different values."], "caution": "Some of these results are doubtful; see the notes after them.", "substrate": {"formula": "CdTe", "space_group": "F-43m", "lattice_lengths_A": [6.527, 6.527, 6.527], "face": "(100)", "cells_in_the_ending": 2, "outer_planes_before_relaxing": "Te, Cd₂ at 1.6 Å", "on_the_relaxed_bare_face": "each element's outermost atom lies at a depth of 0.0 Å for Te and 2.1 Å for Cd", "hse06_gap_eV": 1.29, "r2scan_rvv10_gap_without_spin_orbit_coupling_eV": 1.17, "spin_orbit_coupling_included": true, "bare_ionisation_energy_eV": 6.25, "bare_electron_affinity_eV": 4.96}, "film": {"formula": "NiGe", "space_group": "Pnma", "lattice_lengths_A": [5.315, 3.426, 5.777], "face": "(001)", "cells_in_the_ending": 1, "outer_planes_before_relaxing": "Ge, Ni at 0.6 Å, Ni at 1.3 Å, Ge at 1.9 Å", "on_the_relaxed_bare_face": "each element's outermost atom lies at a depth of 0.0 Å for Ge and 0.7 Å for Ni", "note": "The lattice lengths are the unstrained crystal's, and the bare levels the strained film's.", "bare_work_function_eV": 4.58}, "fit": "7 cells of NiGe(001) on 6 of CdTe(100), with [1-10] along [001], in 127.8 Å² and 196 atoms; the film is strained by +3.4% and −3.0% in the plane and +0.0% along its normal", "values": {"electron_barrier_eV": 0.64, "hole_barrier_eV": 0.65, "work_of_separation_J_per_m2": 1.13, "shortest_distance_across_A": 2.46, "interface_dipole_eV": -1.02}, "standard_errors": {"work_of_separation_J_per_m2": 0.14, "electron_barrier_eV": 0.21, "hole_barrier_eV": 0.21, "interface_dipole_eV": 0.68, "shortest_distance_across_A": 0.05}, "definitions": {"electron_barrier_eV": "The substrate's conduction edge less the Fermi level.", "hole_barrier_eV": "The Fermi level less the substrate's valence edge.", "work_of_separation_J_per_m2": "The energy to part the interface into two relaxed slabs, with the film still strained.", "shortest_distance_across_A": "The shortest distance between an atom of the substrate and one of the film.", "interface_dipole_eV": "How far joining raises the film's levels against the substrate's, from where a common vacuum level puts them.", "standard_errors": "Rough allowances for tied endings, a field in a slab, charge in r²SCAN's bands or a semimetal's gap on the k-mesh. They aren't statistical, and leave out the method's own error."}, "search": ["the learned potential PET-MAD, with D3's dispersion, relaxed 32 placings of 2 pairs of endings, and has a work of separation of 1.09 J/m² for this one", "CdTe(100) is made neutral by a partly filled outer plane, and ends, before relaxing and in 2 cells of its face, in Te, Cd₂ at 1.6 Å", "NiGe ends, before relaxing and in one cell of its face, in Ge, Ni at 0.6 Å, Ni at 1.3 Å, Ge at 1.9 Å"], "other_endings": ["in the same DFT with CdTe ending in Cd, Te₂ at 1.6 Å, which ranks 0.03 J/m² behind: electron barrier 0.23 eV, hole barrier 1.06 eV, dipole +0.34 eV and work of separation 0.85 J/m², with a bare ionisation energy of 5.30 eV for CdTe and Ni–Cd nearest across (its joined cell's furthest atom, of Cd, moved 3.11 Å; less sure, for charge in r²SCAN's own bands, a rearranged joined cell and a rearranged bare slab)", "another pair of endings ties with the first, in this ranking or in the potential's alone, so its values could have come first"], "bonding": "shortest distance across 2.46 Å (Ni–Te, the film's atom first); contacts within 1.17 times their covalent radii and 0.7 Å of both atoms' shortest: Ni–Te 6.3 per nm² at 2.46–2.88 Å, Ge–Cd 5.5 per nm² at 2.63–3.06 Å, Ni–Cd 6.3 per nm² at 2.65–2.99 Å, Ge–Te 2.3 per nm² at 2.80–3.01 Å", "structure": {"cell_A": [[4.615, 4.615, 0.0], [-13.846, 13.846, 0.0], [0.0, 0.0, 48.0]], "symbols": "Te Cd Cd Te Te Cd Cd Te Te Cd Cd Te Te Cd Cd Te Te Cd Cd Te Te Cd Cd Te Te Cd Cd Te Te Cd Cd Te Te Cd Cd Te Te Cd Cd Te Te Cd Cd Te Te Cd Cd Te Te Cd Cd Te Te Cd Cd Te Te Cd Cd Te Te Cd Cd Te Te Cd Cd Te Te Cd Cd Te Te Cd Cd Te Te Cd Cd Te Te Cd Cd Te Ge Ni Ni Ge Ge Ni Ni Ge Ge Ni Ni Ge Ge Ni Ni Ge Ge Ni Ni Ge Ge Ni Ni Ge Ge Ni Ni Ge Ge Ni Ni Ge Ge Ni Ni Ge Ge Ni Ni Ge Ge Ni Ni Ge Ge Ni Ni Ge Ge Ni Ni Ge Ge Ni Ni Ge Ge Ni Ni Ge Ge Ni Ni Ge Ge Ni Ni Ge Ge Ni Ni Ge Ge Ni Ni Ge Ge Ni Ni Ge Ge Ni Ni Ge Ge Ni Ni Ge Ge Ni Ni Ge Ge Ni Ni Ge Ge Ni Ni Ge Ge Ni Ni Ge Ge Ni Ni Ge Ge Ni Ni Ge", "substrate_atoms": 84, "positions_from_the_learned_potential_A": [[-0.02, 2.3, 7.03], [-4.61, 5.21, 9.1], [0.01, 4.02, 9.09], [2.31, 4.62, 10.62], [-2.3, 4.62, 10.61], [-2.28, 6.93, 12.27], [2.29, 6.94, 12.27], [0.0, 2.31, 13.89], [-0.0, 6.92, 13.89], [-0.0, 0.0, 15.52], [-0.0, 4.62, 15.52], [2.31, 4.62, 17.15], [-2.31, 4.62, 17.15], [-2.31, 6.92, 18.78], [-2.31, 2.31, 18.78], [-0.0, 2.31, 20.41], [-0.0, 6.92, 20.41], [-0.0, 0.0, 22.05], [-0.0, 4.62, 22.05], [2.31, 4.62, 23.68], [-2.31, 4.62, 23.68], [-11.5, 16.1, 25.4], [-2.08, 2.32, 25.21], [-0.01, 2.48, 27.04], [0.23, 6.85, 26.84], [3.86, 4.78, 28.58], [0.83, 4.87, 28.74], [-1.99, 6.7, 29.7], [-4.64, 6.91, 7.03], [-9.23, 9.83, 9.1], [-4.6, 8.64, 9.09], [-2.31, 9.24, 10.62], [-6.92, 9.24, 10.61], [-6.9, 11.54, 12.27], [-2.33, 11.55, 12.27], [-4.62, 6.92, 13.89], [-4.62, 11.54, 13.89], [-4.62, 4.62, 15.52], [-4.62, 9.23, 15.52], [-2.31, 9.23, 17.15], [-6.92, 9.23, 17.15], [-6.92, 11.54, 18.78], [-6.92, 6.92, 18.78], [-4.62, 6.92, 20.41], [-4.62, 11.54, 20.41], [-4.62, 4.62, 22.05], [-4.62, 9.23, 22.05], [-2.31, 9.23, 23.68], [-6.92, 9.23, 23.68], [-2.09, 6.91, 25.24], [-2.45, 11.55, 25.27], [-4.55, 6.75, 26.61], [-4.86, 11.55, 26.76], [-4.2, 4.6, 28.37], [-4.73, 9.08, 28.04], [-7.19, 8.13, 29.43], [-9.25, 11.53, 7.03], [0.0, 0.59, 9.1], [-9.22, 13.25, 9.09], [-6.92, 13.85, 10.62], [-11.53, 13.85, 10.61], [-11.51, 16.16, 12.27], [-6.94, 16.17, 12.27], [-9.23, 11.54, 13.89], [-9.23, 16.15, 13.89], [-9.23, 9.23, 15.52], [-9.23, 13.85, 15.52], [-6.92, 13.85, 17.15], [-11.54, 13.85, 17.15], [2.31, 2.31, 18.78], [-11.54, 11.54, 18.78], [-9.23, 11.54, 20.41], [-9.23, 16.15, 20.41], [-9.23, 9.23, 22.05], [-9.23, 13.85, 22.05], [-6.92, 13.85, 23.68], [-11.54, 13.85, 23.68], [-7.29, 11.54, 25.27], [-11.48, 11.57, 25.42], [-9.27, 11.42, 27.24], [-9.2, 16.17, 27.07], [-5.45, 13.26, 28.99], [-8.86, 13.83, 28.88], [-11.76, 14.25, 29.46], [-8.8, 13.85, 40.97], [-7.52, 12.03, 40.41], [-6.87, 14.58, 39.79], [-8.13, 16.5, 39.27], [-7.28, 12.94, 38.21], [-8.53, 14.87, 37.62], [-12.48, 12.86, 36.95], [-6.63, 15.55, 36.31], [-8.8, 13.87, 35.36], [-7.55, 11.95, 34.71], [-6.9, 14.53, 34.04], [-8.15, 16.44, 33.43], [-7.29, 12.98, 32.3], [-8.68, 14.84, 31.75], [-12.27, 12.62, 31.23], [-6.72, 15.21, 30.42], [-5.51, 13.19, 40.97], [-4.22, 11.37, 40.41], [-8.19, 9.31, 39.79], [-9.45, 11.22, 39.27], [-3.98, 12.28, 38.21], [-5.23, 14.21, 37.62], [-9.19, 12.21, 36.95], [-7.95, 10.27, 36.31], [-5.49, 13.21, 35.36], [-4.23, 11.27, 34.76], [-8.15, 9.36, 34.1], [-9.46, 11.2, 33.43], [-3.99, 12.33, 32.6], [-5.11, 14.2, 31.81], [-9.46, 12.13, 31.19], [-7.74, 10.7, 30.56], [-6.82, 7.92, 40.97], [-5.54, 6.09, 40.41], [-4.9, 8.65, 39.79], [-6.15, 10.56, 39.27], [-5.3, 7.0, 38.21], [-6.55, 8.94, 37.62], [-5.89, 11.55, 36.95], [-4.65, 9.61, 36.31], [-6.77, 7.92, 35.36], [-5.52, 6.01, 34.7], [-4.87, 8.61, 34.01], [-6.13, 10.57, 33.46], [-5.19, 7.03, 32.29], [-6.6, 8.98, 31.84], [-5.7, 11.54, 31.26], [-4.56, 9.59, 30.57], [-0.23, 6.6, 40.97], [1.05, 4.78, 40.41], [1.7, 7.33, 39.79], [-4.17, 4.63, 39.27], [1.29, 5.69, 38.21], [0.04, 7.62, 37.62], [-3.91, 5.61, 36.95], [-2.68, 3.68, 36.31], [-0.21, 6.61, 35.38], [1.01, 4.68, 34.69], [1.65, 7.27, 34.03], [-4.21, 4.6, 33.39], [1.14, 5.75, 32.33], [-0.27, 7.67, 31.78], [-3.68, 5.45, 31.18], [-2.81, 3.31, 30.47], [-3.53, 7.26, 40.97], [-2.24, 5.44, 40.41], [-1.6, 7.99, 39.79], [-2.85, 9.9, 39.27], [-2.0, 6.34, 38.21], [-3.25, 8.28, 37.62], [-2.6, 10.89, 36.95], [-1.36, 8.95, 36.31], [-3.52, 7.28, 35.38], [-2.29, 5.31, 34.78], [-1.62, 8.02, 34.1], [-2.82, 9.94, 33.41], [-2.03, 6.28, 32.67], [-2.99, 8.26, 31.78], [-2.74, 11.0, 31.25], [-1.26, 9.45, 30.45], [3.06, 5.94, 40.97], [-9.5, 17.96, 40.41], [0.38, 2.06, 39.79], [-0.88, 3.97, 39.27], [-0.02, 0.41, 38.21], [-1.27, 2.34, 37.62], [-0.62, 4.95, 36.95], [0.62, 3.02, 36.31], [3.09, 5.94, 35.33], [-9.54, 17.86, 34.69], [0.4, 1.99, 33.99], [-0.91, 3.9, 33.45], [-0.01, 0.31, 32.36], [-1.27, 2.26, 31.86], [-0.95, 4.87, 31.16], [0.58, 3.09, 30.77], [-12.1, 14.51, 40.97], [-10.82, 12.69, 40.41], [-10.17, 15.24, 39.79], [2.42, 3.31, 39.27], [-10.57, 13.6, 38.21], [-11.82, 15.53, 37.62], [2.68, 4.29, 36.95], [-9.93, 16.21, 36.31], [-12.1, 14.52, 35.37], [-10.84, 12.58, 34.75], [-10.22, 15.27, 34.06], [2.41, 3.37, 33.35], [-10.57, 13.57, 32.55], [-11.68, 15.53, 31.74], [2.54, 4.41, 31.0], [-9.83, 16.55, 30.61]], "relaxed_positions_A": [[-0.02, 2.3, 7.03], [-4.61, 5.21, 9.1], [0.01, 4.02, 9.09], [2.31, 4.62, 10.62], [-2.3, 4.62, 10.61], [-2.28, 6.93, 12.27], [2.29, 6.94, 12.27], [0.0, 2.31, 13.89], [0.0, 6.92, 13.89], [0.0, 0.0, 15.52], [0.0, 4.62, 15.52], [2.31, 4.62, 17.15], [-2.31, 4.62, 17.15], [-2.31, 6.92, 18.78], [-2.31, 2.31, 18.78], [0.0, 2.31, 20.41], [0.0, 6.92, 20.41], [0.0, 0.0, 22.05], [0.0, 4.62, 22.05], [2.31, 4.62, 23.68], [-2.31, 4.62, 23.68], [-11.51, 16.1, 25.43], [-2.13, 2.31, 25.2], [-0.05, 2.58, 27.01], [0.22, 6.92, 26.88], [3.76, 4.93, 28.63], [0.82, 4.89, 28.82], [-1.96, 6.6, 29.74], [-4.64, 6.91, 7.03], [-9.23, 9.83, 9.1], [-4.6, 8.64, 9.09], [-2.31, 9.24, 10.62], [-6.92, 9.24, 10.61], [-6.9, 11.54, 12.27], [-2.33, 11.55, 12.27], [-4.62, 6.92, 13.89], [-4.62, 11.54, 13.89], [-4.62, 4.62, 15.52], [-4.62, 9.23, 15.52], [-2.31, 9.23, 17.15], [-6.92, 9.23, 17.15], [-6.92, 11.54, 18.78], [-6.92, 6.92, 18.78], [-4.62, 6.92, 20.41], [-4.62, 11.54, 20.41], [-4.62, 4.62, 22.05], [-4.62, 9.23, 22.05], [-2.31, 9.23, 23.68], [-6.92, 9.23, 23.68], [-2.08, 6.92, 25.24], [-2.42, 11.55, 25.25], [-4.54, 6.81, 26.61], [-4.84, 11.61, 26.71], [-4.18, 4.68, 28.4], [-4.82, 9.17, 28.01], [-7.26, 8.15, 29.46], [-9.25, 11.53, 7.03], [0.0, 0.59, 9.1], [-9.22, 13.25, 9.09], [-6.92, 13.85, 10.62], [-11.53, 13.85, 10.61], [-11.51, 16.16, 12.27], [-6.94, 16.17, 12.27], [-9.23, 11.54, 13.89], [-9.23, 16.15, 13.89], [-9.23, 9.23, 15.52], [-9.23, 13.85, 15.52], [-6.92, 13.85, 17.15], [-11.54, 13.85, 17.15], [2.31, 2.31, 18.78], [-11.54, 11.54, 18.78], [-9.23, 11.54, 20.41], [-9.23, 16.15, 20.41], [-9.23, 9.23, 22.05], [-9.23, 13.85, 22.05], [-6.92, 13.85, 23.68], [-11.54, 13.85, 23.68], [-7.31, 11.54, 25.26], [-11.52, 11.58, 25.45], [-9.29, 11.44, 27.21], [-9.22, 16.2, 27.14], [-5.62, 13.0, 29.15], [-8.89, 13.76, 28.97], [-11.86, 14.26, 29.46], [-8.78, 13.8, 41.01], [-7.5, 11.98, 40.44], [-6.86, 14.54, 39.82], [-8.11, 16.45, 39.3], [-7.26, 12.89, 38.24], [-8.51, 14.83, 37.66], [-12.47, 12.82, 36.98], [-6.61, 15.5, 36.34], [-8.77, 13.83, 35.39], [-7.52, 11.9, 34.75], [-6.88, 14.49, 34.09], [-8.09, 16.41, 33.44], [-7.27, 12.96, 32.34], [-8.65, 14.82, 31.76], [-12.24, 12.63, 31.25], [-6.64, 15.23, 30.44], [-5.49, 13.15, 41.01], [-4.2, 11.32, 40.44], [-8.17, 9.26, 39.82], [-9.43, 11.18, 39.3], [-3.96, 12.23, 38.24], [-5.21, 14.17, 37.66], [-9.17, 12.16, 36.98], [-7.93, 10.23, 36.34], [-5.46, 13.16, 35.39], [-4.19, 11.22, 34.81], [-8.12, 9.32, 34.13], [-9.42, 11.17, 33.45], [-3.96, 12.27, 32.65], [-5.04, 14.17, 31.82], [-9.41, 12.08, 31.21], [-7.69, 10.71, 30.51], [-6.81, 7.87, 41.01], [-5.52, 6.05, 40.44], [-4.88, 8.6, 39.82], [-6.13, 10.52, 39.3], [-5.28, 6.96, 38.24], [-6.53, 8.89, 37.66], [-5.87, 11.5, 36.98], [-4.64, 9.57, 36.34], [-6.75, 7.88, 35.39], [-5.51, 5.95, 34.72], [-4.87, 8.55, 34.03], [-6.1, 10.55, 33.48], [-5.2, 6.99, 32.29], [-6.63, 8.94, 31.87], [-5.68, 11.51, 31.34], [-4.6, 9.56, 30.61], [-0.21, 6.55, 41.01], [1.07, 4.73, 40.44], [1.72, 7.29, 39.82], [-4.15, 4.58, 39.3], [1.31, 5.64, 38.24], [0.06, 7.57, 37.66], [-3.89, 5.57, 36.98], [-2.66, 3.64, 36.34], [-0.19, 6.56, 35.4], [1.06, 4.63, 34.73], [1.68, 7.23, 34.08], [-4.16, 4.55, 33.4], [1.17, 5.72, 32.37], [-0.23, 7.62, 31.8], [-3.66, 5.41, 31.19], [-2.71, 3.31, 30.45], [-3.51, 7.21, 41.01], [-2.23, 5.39, 40.44], [-1.58, 7.95, 39.82], [-2.83, 9.86, 39.3], [-1.98, 6.3, 38.24], [-3.23, 8.23, 37.66], [-2.58, 10.84, 36.98], [-1.34, 8.91, 36.34], [-3.5, 7.23, 35.4], [-2.26, 5.26, 34.8], [-1.59, 7.99, 34.12], [-2.82, 9.88, 33.42], [-2.01, 6.23, 32.68], [-2.97, 8.22, 31.76], [-2.76, 10.93, 31.24], [-1.23, 9.41, 30.51], [3.08, 5.89, 41.01], [-9.48, 17.92, 40.44], [0.4, 2.01, 39.82], [-0.86, 3.92, 39.3], [-0.01, 0.37, 38.24], [-1.26, 2.3, 37.66], [-0.6, 4.91, 36.98], [0.64, 2.98, 36.34], [3.13, 5.9, 35.36], [-9.52, 17.81, 34.71], [0.45, 1.95, 34.02], [-0.86, 3.87, 33.47], [0.02, 0.29, 32.36], [-1.28, 2.21, 31.91], [-0.83, 4.83, 31.21], [0.6, 2.94, 30.77], [-12.08, 14.46, 41.01], [-10.8, 12.64, 40.44], [-10.15, 15.2, 39.82], [2.44, 3.26, 39.3], [-10.56, 13.55, 38.24], [-11.8, 15.49, 37.66], [2.7, 4.25, 36.98], [-9.91, 16.16, 36.34], [-12.06, 14.47, 35.39], [-10.8, 12.54, 34.79], [-10.17, 15.24, 34.07], [2.44, 3.34, 33.34], [-10.53, 13.52, 32.58], [-11.58, 15.49, 31.75], [2.54, 4.37, 31.03], [-9.77, 16.54, 30.54]], "largest_force_eV_per_A": 0.063}, "notes_on_the_results": {"warnings": ["CdTe's bare levels, and so the dipole, are those of its partly filled plane, and may be far from a real surface's. So may the line-up, where the crystals hardly bond.", "The joined cell has rearranged, moving an atom of Te in CdTe by 2.1 Å, and another search could end elsewhere."]}, "run_times": ["structure search with the learned potential PET-MAD and D3 (196 atoms): 535 s on 16 vCPUs (AMD EPYC).", "r²SCAN+rVV10 potentials and edges of a bulk crystal in our DFT code (2 atoms): 4 s on 16 vCPUs (AMD EPYC).", "HSE06 band edges of a bulk crystal in our DFT code (2 atoms): 9 s on 16 vCPUs (AMD EPYC).", "r²SCAN+rVV10 relaxation of a slab in our DFT code, 2 runs (196 atoms): 1,034 to 1,553 s each on 60 vCPUs (AMD EPYC).", "r²SCAN+rVV10 single point of a slab in our DFT code, 2 runs (196 atoms): 413 to 507 s each on 60 vCPUs (AMD EPYC).", "r²SCAN+rVV10 relaxation of a slab in our DFT code, 3 runs (84 to 112 atoms): 180 to 370 s each on 16 vCPUs (AMD EPYC, Intel Xeon).", "r²SCAN+rVV10 single point of a slab in our DFT code, 3 runs (84 to 112 atoms): 163 to 175 s each on 16 vCPUs (AMD EPYC)."]}